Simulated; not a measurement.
{"material": "P6₃/mmc Ti(10-10) on R3c LiTaO₃(11-20)", "family": "metals on semiconductors and insulators", "design": {"substrate": "LiTaO3", "film": "Ti", "fit": 1}, "method": "One abrupt interface between two stoichiometric slabs in vacuum, at 0 K, with the film strained to the substrate. Indices are on the axes of each space group's standard setting. Each crystal was relaxed beforehand in r²SCAN+rVV10 in VASP. The learned potential PET-MAD ranked its faces and endings, and with D3 chose the arrangement, and but for magnetic metals and some other magnets set the film's thinning and inner displacements and each slab's far face, which DFT holds as they are. r²SCAN+rVV10 in our DFT code (PAW, 480 eV, dipole correction) relaxed up to 6 Å on each side of the interface, and the same atoms of each slab alone, for up to three pairs of endings. The values are those of the pair with the highest work of separation less the cost of its two cuts, which is the potential's less what the bare slabs gain in DFT. Band edges are those of the unstrained bulk crystals in HSE06, plus any spin–orbit shift from r²SCAN in VASP, lined up by the atoms' potentials in each slab's middle, and followed to the interface along any field there.", "check_against_measurements": {"summary": "The barriers were compared with published measurements on 249 pairs, whatever face was measured and with a pair's two barriers related by its measured gap, and were 0.45 eV off for electrons and 0.53 for holes (root mean square), with the largest misses on wide gaps. Their differences between two substrates under one metal beat predicting none, though for electrons only narrowly without the gaps of over 5 eV, but those between two metals on one substrate didn't: they were 0.44 eV off against 0.38, though 70% of those measured at 0.2 eV or more had the right sign. The works were compared with those of 62 pairs, mostly from liquid drops on ceramics or glass and then raised by 28% (the median by which the solid metals' calculated surface energies exceed their liquids' measured surface tensions), and were 0.76 J/m² too high on average, most of all on nitrides, SiC and diamond, and their differences were worse than predicting none (1.04 against 0.54 J/m²). The dipole is unchecked. Where two metals' barriers were calculated to differ by 0.65 eV or more, the measured difference was typically a third of that, so a ranking of metals is the calculation's, and may not hold in real contacts. The 25 electron barriers that were calculated at 0.6 eV or less, with 1.5 eV or more for holes, were 0.5 eV too low on average. About a fifth of the library was added after this comparison: most of its magnets, ordered alloys and semimetals, every crystal of over 24 atoms, and those with Pr, Nd or a noble gas. Eleven electron barriers with those metals, seven of them Cr's, were then 0.77 eV off, or 0.43 without Cr on BN, which was 2.2 eV too low. Three more were stopped unfinished.", "properties": {"electron barrier": {"bar": "missed, with an error in a change of substrate of 0.63 eV, against a bar of 0.40 and 1.31 for predicting no change", "least_change_taken_as_resolved": "0.65 eV"}, "hole barrier": {"bar": "missed, with an error in a change of substrate of 0.80 eV, against a bar of 0.40 and 1.71 for predicting no change", "least_change_taken_as_resolved": "0.8 eV"}}, "failed": {"a barrier's change between two metals on one substrate": "an error of 0.44 eV, against a bar of 0.40 and 0.38 for predicting no change", "work of separation": "an error in a change of 1.04 J/m², against a bar of 0.45 and 0.54 for predicting no change"}}, "known_limit": "Against measurements of liquid metals on crystals with a gap, this method's works of separation did worse than predicting no change. They are those of ideal, clean faces, and can be many times the measured ones, above all on diamond, SiC and nitrides. Our DFT code often warns that a k-mesh, which is shifted off Γ, lacks the crystal's symmetry. For 107 bulk crystals with that warning, the HSE06 gaps were within 0.1 eV of VASP's. Its effect on the slabs is untested.", "warnings": ["Nothing tests how far the two crystals would react in time, or whether this interface could be grown. Other faces, endings or oxygen contents can give very different values."], "substrate": {"formula": "LiTaO3", "space_group": "R3c", "lattice_lengths_A": [5.113, 5.113, 13.757], "face": "(11-20)", "cells_in_the_ending": 1, "outer_planes_before_relaxing": "O₂, O at 0.3 Å, Li₂Ta₂ at 1.0 Å, O₂ at 1.8 Å", "on_the_relaxed_bare_face": "each element's outermost atom lies at a depth of 0.0 Å for O, 0.7 Å for Li and 0.9 Å for Ta", "hse06_gap_eV": 5.24, "r2scan_rvv10_gap_without_spin_orbit_coupling_eV": 4.32, "spin_orbit_coupling_included": true, "bare_ionisation_energy_eV": 8.36, "bare_electron_affinity_eV": 3.12}, "film": {"formula": "Ti", "space_group": "P6_3/mmc", "lattice_lengths_A": [2.93, 2.93, 4.638], "face": "(10-10)", "cells_in_the_ending": 1, "outer_planes_before_relaxing": "Ti, Ti at 0.8 Å, Ti at 2.5 Å", "note": "The lattice lengths are the unstrained crystal's, and the bare levels the strained film's.", "bare_work_function_eV": 3.98}, "fit": "3 cells of Ti(10-10) on 1 of LiTaO₃(11-20), with [1-213] along [1-10-1], in 40.6 Å² and 110 atoms; the film is strained by +0.7% and −1.1% in the plane and +0.1% along its normal", "values": {"electron_barrier_eV": 0.35, "hole_barrier_eV": 4.89, "work_of_separation_J_per_m2": 3.09, "shortest_distance_across_A": 1.97, "interface_dipole_eV": 0.51}, "standard_errors": {"work_of_separation_J_per_m2": 0.05, "electron_barrier_eV": 0.35, "hole_barrier_eV": 0.35, "interface_dipole_eV": 0.7, "shortest_distance_across_A": 0.01}, "definitions": {"electron_barrier_eV": "The substrate's conduction edge less the Fermi level.", "hole_barrier_eV": "The Fermi level less the substrate's valence edge.", "work_of_separation_J_per_m2": "The energy to part the interface into two relaxed slabs, with the film still strained.", "shortest_distance_across_A": "The shortest distance between an atom of the substrate and one of the film.", "interface_dipole_eV": "How far joining raises the film's levels against the substrate's, from where a common vacuum level puts them.", "standard_errors": "Rough allowances for tied endings, a field in a slab, charge in r²SCAN's bands or a semimetal's gap on the k-mesh. They aren't statistical, and leave out the method's own error."}, "search": ["the learned potential PET-MAD, with D3's dispersion, relaxed 32 placings of 2 pairs of endings, and has a work of separation of 3.47 J/m² for this one", "LiTaO₃ ends, before relaxing and in one cell of its face, in O₂, O at 0.3 Å, Li₂Ta₂ at 1.0 Å, O₂ at 1.8 Å", "Ti ends, before relaxing and in one cell of its face, in Ti, Ti at 0.8 Å, Ti at 2.5 Å"], "other_endings": ["in the same DFT with LiTaO₃ ending in O, O at 0.7 Å, O at 1.0 Å, Li₂Ta₂ at 1.6 Å (the cut goes through a plane of O₃, and leaves it partly filled, with O), which ranks 0.08 J/m² behind: electron barrier 1.06 eV, hole barrier 4.19 eV, dipole −0.90 eV and work of separation 3.00 J/m², with a bare ionisation energy of 9.06 eV for LiTaO₃ and Ti–O nearest across (its joined cell's furthest atom, of Li, moved 1.03 Å; less sure, for the start of a reaction or of mixing)", "another pair of endings ties with the first, in this ranking or in the potential's alone, so its values could have come first"], "bonding": "shortest distance across 1.97 Å (Ti–O, the film's atom first); contacts within 1.17 times their covalent radii and 0.7 Å of both atoms' shortest: Ti–O 24.6 per nm² at 1.97–2.41 Å, Ti–Ta 4.9 per nm² at 2.66–2.74 Å", "structure": {"cell_A": [[5.454, 0.0, 0.0], [0.66, 7.446, 0.0], [0.0, 0.0, 44.8]], "symbols": "O O O Li Li Ta Ta O O O O O O Li Li Ta Ta O O O O O O Li Li Ta Ta O O O O O O Li Li Ta Ta O O O O O O Li Li Ta Ta O O O O O O Li Li Ta Ta O O O O O O Li Li Ta Ta O O O O O O Li Li Ta Ta O O O Ti Ti Ti Ti Ti Ti Ti Ti Ti Ti Ti Ti Ti Ti Ti Ti Ti Ti Ti Ti Ti Ti Ti Ti Ti Ti Ti Ti Ti Ti", "substrate_atoms": 80, "positions_from_the_learned_potential_A": [[1.46, 1.0, 6.59], [3.68, 5.32, 6.7], [5.58, 3.39, 6.83], [2.63, 3.69, 7.3], [3.29, 7.17, 7.28], [5.25, 5.17, 7.61], [5.5, 1.57, 7.51], [5.44, 7.13, 7.65], [3.5, 2.04, 8.36], [1.66, 4.83, 8.54], [4.47, 4.71, 9.24], [0.75, 1.89, 9.19], [2.9, 7.15, 9.4], [0.18, 0.11, 10.22], [0.43, 3.65, 10.15], [2.66, 1.63, 9.98], [2.77, 5.36, 10.07], [2.5, 3.41, 10.7], [1.07, 5.75, 11.01], [4.1, 1.02, 11.04], [1.32, 1.06, 11.62], [3.78, 5.69, 11.72], [5.24, 3.43, 11.98], [3.09, 3.74, 12.64], [2.76, 0.02, 12.64], [5.59, 5.35, 12.64], [5.26, 1.63, 12.64], [5.57, 7.15, 13.29], [3.44, 1.98, 13.55], [1.66, 4.75, 13.63], [4.39, 4.75, 14.2], [0.72, 1.98, 14.29], [2.84, 7.15, 14.54], [0.03, 0.02, 15.19], [0.36, 3.74, 15.19], [2.53, 1.63, 15.19], [2.86, 5.35, 15.19], [2.51, 3.43, 15.85], [1.05, 5.71, 16.1], [4.06, 1.03, 16.19], [1.33, 1.03, 16.76], [3.77, 5.71, 16.84], [5.24, 3.43, 17.1], [3.09, 3.74, 17.75], [2.76, 0.02, 17.75], [5.59, 5.35, 17.75], [5.26, 1.63, 17.75], [5.57, 7.15, 18.4], [3.44, 1.98, 18.66], [1.66, 4.75, 18.74], [4.39, 4.75, 19.31], [0.72, 1.98, 19.4], [2.84, 7.15, 19.65], [0.03, 0.02, 20.31], [0.36, 3.74, 20.31], [2.53, 1.63, 20.31], [2.86, 5.35, 20.31], [2.51, 3.43, 20.96], [1.07, 5.73, 21.29], [4.13, 1.1, 21.24], [1.4, 0.99, 21.94], [3.81, 5.57, 22.0], [5.49, 3.47, 22.42], [2.97, 3.93, 22.85], [3.4, 7.23, 22.89], [5.67, 5.37, 22.95], [5.23, 1.59, 22.76], [5.34, 7.23, 23.42], [3.59, 2.31, 23.85], [1.84, 5.38, 23.94], [4.66, 4.84, 24.93], [0.71, 1.67, 24.51], [3.36, 7.35, 25.21], [1.21, 7.22, 24.73], [5.0, 3.01, 25.12], [2.44, 1.84, 25.36], [3.01, 5.46, 25.81], [1.86, 3.73, 25.97], [1.02, 6.6, 26.41], [4.09, 2.18, 26.57], [3.42, 5.35, 38.21], [2.3, 2.87, 37.41], [4.23, 4.12, 35.81], [3.1, 1.64, 35.0], [3.44, 5.37, 33.31], [2.31, 2.89, 32.46], [4.11, 3.8, 30.53], [3.07, 1.24, 29.83], [3.56, 5.49, 28.52], [2.54, 3.01, 27.8], [1.16, 0.39, 38.21], [0.7, 5.35, 37.41], [2.63, 6.6, 35.81], [1.5, 4.12, 35.0], [1.18, 0.41, 33.31], [0.71, 5.37, 32.46], [2.76, 6.4, 30.95], [1.27, 4.25, 29.81], [1.24, 0.02, 27.93], [5.79, 4.9, 27.06], [5.02, 2.87, 38.21], [3.9, 0.39, 37.41], [0.37, 1.64, 35.81], [5.36, 6.6, 35.0], [5.03, 2.89, 33.31], [3.9, 0.4, 32.46], [0.46, 1.7, 30.82], [5.58, 6.72, 29.97], [5.18, 2.3, 28.28], [3.91, 0.16, 27.11]], "relaxed_positions_A": [[1.46, 1.0, 6.59], [3.68, 5.32, 6.7], [5.58, 3.39, 6.83], [2.63, 3.69, 7.3], [3.29, 7.17, 7.28], [5.25, 5.17, 7.61], [5.5, 1.57, 7.51], [5.44, 7.13, 7.65], [3.5, 2.04, 8.36], [1.66, 4.83, 8.54], [4.47, 4.71, 9.24], [0.75, 1.89, 9.19], [2.9, 7.15, 9.4], [0.18, 0.11, 10.22], [0.43, 3.65, 10.15], [2.66, 1.63, 9.98], [2.77, 5.36, 10.07], [2.5, 3.41, 10.7], [1.07, 5.75, 11.01], [4.1, 1.02, 11.04], [1.32, 1.06, 11.62], [3.78, 5.69, 11.72], [5.24, 3.43, 11.98], [3.09, 3.74, 12.64], [2.76, 0.02, 12.64], [5.59, 5.35, 12.64], [5.26, 1.63, 12.64], [5.57, 7.15, 13.29], [3.44, 1.98, 13.55], [1.66, 4.75, 13.63], [4.39, 4.75, 14.2], [0.72, 1.98, 14.29], [2.84, 7.15, 14.54], [0.03, 0.02, 15.19], [0.36, 3.74, 15.19], [2.53, 1.63, 15.19], [2.86, 5.35, 15.19], [2.51, 3.43, 15.85], [1.05, 5.71, 16.1], [4.06, 1.03, 16.19], [1.33, 1.03, 16.76], [3.77, 5.71, 16.84], [5.24, 3.43, 17.1], [3.09, 3.74, 17.75], [2.76, 0.02, 17.75], [5.59, 5.35, 17.75], [5.26, 1.63, 17.75], [5.57, 7.15, 18.4], [3.44, 1.98, 18.66], [1.66, 4.75, 18.74], [4.39, 4.75, 19.31], [0.72, 1.98, 19.4], [2.84, 7.15, 19.65], [0.03, 0.02, 20.31], [0.36, 3.74, 20.31], [2.53, 1.63, 20.31], [2.86, 5.35, 20.31], [2.51, 3.43, 20.96], [1.09, 5.72, 21.27], [4.16, 1.14, 21.18], [1.4, 1.0, 21.91], [3.82, 5.56, 21.96], [5.55, 3.48, 22.38], [2.97, 3.97, 22.89], [3.24, 7.07, 23.02], [5.67, 5.37, 22.98], [5.21, 1.61, 22.75], [5.31, 7.24, 23.36], [3.64, 2.36, 23.82], [1.87, 5.5, 23.89], [4.7, 4.86, 24.84], [0.72, 1.65, 24.48], [3.46, 7.38, 25.23], [1.09, 7.24, 24.76], [5.02, 3.01, 25.14], [2.47, 1.84, 25.32], [3.02, 5.51, 25.88], [1.94, 3.76, 25.89], [1.11, 6.58, 26.43], [4.11, 2.15, 26.55], [3.4, 5.36, 38.28], [2.28, 2.87, 37.48], [4.21, 4.13, 35.88], [3.08, 1.64, 35.07], [3.42, 5.38, 33.38], [2.29, 2.89, 32.53], [4.1, 3.84, 30.62], [3.07, 1.32, 29.92], [3.57, 5.42, 28.56], [2.47, 2.97, 27.72], [1.14, 0.39, 38.28], [0.68, 5.36, 37.48], [2.61, 6.61, 35.88], [1.48, 4.13, 35.07], [1.16, 0.41, 33.38], [0.69, 5.37, 32.53], [2.7, 6.43, 30.97], [1.3, 4.26, 29.84], [1.25, -0.03, 28.05], [5.76, 4.88, 27.0], [5.0, 2.88, 38.28], [3.88, 0.39, 37.48], [0.35, 1.65, 35.88], [5.34, 6.61, 35.07], [5.01, 2.89, 33.38], [3.88, 0.41, 32.53], [0.44, 1.7, 30.86], [5.47, 6.7, 30.04], [5.13, 2.3, 28.32], [3.92, 0.14, 27.1]], "largest_force_eV_per_A": 0.056}, "run_times": ["structure search with the learned potential PET-MAD and D3 (110 atoms): 338 s on 16 vCPUs (AMD EPYC).", "r²SCAN+rVV10 potentials and edges of a bulk crystal in our DFT code (10 atoms): 17 s on 16 vCPUs (Intel Xeon).", "HSE06 band edges of a bulk crystal in our DFT code (10 atoms): 10 s on 16 vCPUs (AMD EPYC).", "r²SCAN+rVV10 relaxation of a slab in our DFT code, 5 runs (30 to 110 atoms): 53 to 434 s each on 16 vCPUs (AMD EPYC, Intel Xeon).", "r²SCAN+rVV10 single point of a slab in our DFT code, 5 runs (30 to 110 atoms): 25 to 162 s each on 16 vCPUs (AMD EPYC)."]}